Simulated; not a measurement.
{"formula": "Ba2HfF8", "space_group": "Pnma", "property": "effective masses", "method": {"name": "r²SCAN without spin–orbit coupling or phonons, as the bare bands' conductivity masses, averaged over each edge's carriers at 300 K", "program": "The DFT code and BoltzTraP2 26.3.1"}, "notes": ["A carrier's mass is the harmonic mean over directions.", "The distance to the next band is the least at one k-point, among the states within 0.1 eV of the edge.", "A density-of-states mass gives the effective density of states at 300 K, and can lie under the conductivity mass where a band isn't parabolic.", "Values are capped at 50 mₑ. A heavier mass is only rough, and the interpolation's noise can make it far too light.", "Coordinates of k are in the reciprocal axes of the conventional cell.", "The remaining notes are on the crystal's structure and ground state.", "The gap of a halide in r²SCAN is typically 25 to 35% too narrow, by our tests."], "caution": "Some of these results are doubtful; see the notes after them.", "structure": {"cell": {"a": 9.692, "b": 5.6, "c": 11.897}, "sites": [["Ba", "4c", 0.0542, 0.25, 0.1603], ["Ba", "4c", 0.1387, 0.25, 0.5587], ["Hf", "4c", 0.2578, 0.25, 0.8588], ["F", "4c", 0.3528, 0.25, 0.0249], ["F", "4c", 0.3642, 0.25, 0.6929], ["F", "8d", 0.0932, 0.0111, 0.3628], ["F", "8d", 0.1435, 0.0168, 0.9619], ["F", "8d", 0.1573, 0.0119, 0.7547]], "relaxed_in": "r²SCAN", "starting_structure": "a guess, made by putting other elements into another crystal's structure, and relaxing or resizing it with learned potentials"}, "values": {"electron_mass_mₑ": 9.4, "electron_masses_by_direction_mₑ": {"along b": 4.0, "along a": 22, "along c": 42}, "electron_density_of_states_mass_mₑ": 8.1, "effective_density_of_conduction_states_at_300_K_per_cm3": 5.8e+20, "conduction_bottom_at": "Γ", "distance_to_the_next_conduction_band_eV": 0.0, "hole_mass_mₑ": 40, "hole_masses_by_direction_mₑ": {"along c": 33, "along b": 34, "along a": "over 50"}, "hole_density_of_states_mass_mₑ": 28, "effective_density_of_valence_states_at_300_K_per_cm3": 3.6e+21, "valence_top_at": "near k = (0, 0, 0.33)", "distance_to_the_next_valence_band_eV": 0.0}, "ground_state": {"method": "r²SCAN", "program": "dft", "energy_above_hull_meV_per_atom": 0, "magnetic_order": "none"}, "notes_on_the_results": {"notes": ["The valence band comes within 0.02 eV of its top at Γ too.", "Holes, whose edge lies at a point near k = (0, 0, 0.33): 32.8 mₑ along c, 33.7 along b and 71 along a, with a harmonic mean of 40.4. Their band comes within 0.02 eV of that edge at Γ, where the gap counts as direct. Their density-of-states mass, with all bands and valleys, is 27.5 mₑ. At the edge's own wavevector, the next band lies 0.01 eV lower. Among the states within 0.1 eV of the edge, that vertical distance falls to zero."], "on_the_method": {"known_error": "We have no test on bands as narrow as its electrons' and holes', whose masses depend strongly on the functional, and whose real carriers often hop as small polarons."}}, "run_times": {"this_property": ["r²SCAN single point with band energies, 5 runs (44 atoms, 16 k-points): from 12 s (bands at 9 k-points) to 3.0 min (bands at 320 k-points) on 16 vCPUs (AMD EPYC), summing to 6.5 min.", "r²SCAN single point with band energies (44 atoms, 16 k-points, bands at 1 k-point): 27 s on 4 vCPUs (AMD EPYC).", "BoltzTraP2, band interpolation and Boltzmann transport (44 atoms, 26 bands, 115 irreducible k-points): 5 s on 4 vCPUs (Intel Xeon).", "Together these used 1.8 vCPU-hours."]}}